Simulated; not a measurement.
{"series": "Ions by the loss of X from CHFX, in the gas", "what_changes": "the ligand X", "about": "These values are gathered from the members' own records, and the series may have further members that aren't given here. A pair of members is compared in the methods that have both. The methods disagree on it if two put it in opposite orders, each by more than any stated margin, and it's otherwise too close to tell if one is within that margin. Signs are counted likewise. A percentage is null where the mean size is within the margin. Agreement between methods doesn't show that they're right.", "quantities": [{"quantity": "the threshold at 0 K of dissociative attachment, with the electron on what is lost, in eV", "methods_and_checks": ["A threshold is the least energy that an electron has to bring for the parts at rest, with no barrier or resonance calculated, and a negative one means that the step gives out energy. Single points in PySCF, in a triple-zeta basis with diffuse functions (quadruple zeta for CCSD(T)), on ωB97X-D3(BJ) structures, with a shared spin–orbit shift and, unless the value is vertical, zero-point energy. A member may never have been made. Each ion has the lowest form that any start reached. Other isomers weren't searched for, and may lie lower. Thresholds of attachment aren't checked against measurements."], "members": [{"member": "e⁻ + CHFCl → CHF + Cl⁻ (X = Cl)", "ωB97M-V": -0.16, "PBE0-D3(BJ)": 0.28, "r²SCAN-D4": 0.2, "B2GP-PLYP-D3(BJ)": -0.02, "CCSD(T)": -0.17}, {"member": "e⁻ + CHFBr → CHF + Br⁻ (X = Br)", "ωB97M-V": -0.58, "PBE0-D3(BJ)": -0.15, "r²SCAN-D4": -0.22, "B2GP-PLYP-D3(BJ)": -0.43, "CCSD(T)": -0.59}, {"member": "e⁻ + CHFI → CHF + I⁻ (X = I)", "ωB97M-V": -0.94, "PBE0-D3(BJ)": -0.51, "r²SCAN-D4": -0.58, "B2GP-PLYP-D3(BJ)": -0.75, "CCSD(T)": -0.93}], "agreement": {"margin": 0.05, "all methods": {"on_each_member's_sign": {"agree": 2, "disagree": 1}, "on_each_pair's_order": {"agree": 3, "disagree": 0}}, "PBE0-D3(BJ) against ωB97M-V": {"on_each_member's_sign": {"agree": 2, "disagree": 1}, "on_each_pair's_order": {"agree": 3, "disagree": 0}, "mean_difference": 0.433, "mean_absolute_difference_as_percent_of_the_mean_size": 77.4, "mean_absolute_difference_in_changes_between_members_as_percent_of_their_mean_size": 1.3}, "r²SCAN-D4 against ωB97M-V": {"on_each_member's_sign": {"agree": 2, "disagree": 1}, "on_each_pair's_order": {"agree": 3, "disagree": 0}, "mean_difference": 0.36, "mean_absolute_difference_as_percent_of_the_mean_size": 64.3, "mean_absolute_difference_in_changes_between_members_as_percent_of_their_mean_size": 0.0}, "B2GP-PLYP-D3(BJ) against ωB97M-V": {"on_each_member's_sign": {"agree": 2, "disagree": 0, "too_close_to_tell": 1}, "on_each_pair's_order": {"agree": 3, "disagree": 0}, "mean_difference": 0.16, "mean_absolute_difference_as_percent_of_the_mean_size": 28.6, "mean_absolute_difference_in_changes_between_members_as_percent_of_their_mean_size": 6.4}, "CCSD(T) against ωB97M-V": {"on_each_member's_sign": {"agree": 3, "disagree": 0}, "on_each_pair's_order": {"agree": 3, "disagree": 0}, "mean_difference": -0.00333, "mean_absolute_difference_as_percent_of_the_mean_size": 1.8, "mean_absolute_difference_in_changes_between_members_as_percent_of_their_mean_size": 2.6}}}]}